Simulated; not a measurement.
{"series": "Adsorption of WCl5 on Si(111)", "what_changes": "how the surface is ended", "about": "These values are gathered from the members' own records, and the series may have further members that aren't given here. A pair of members is compared in the methods that have both. The methods disagree on it if two put it in opposite orders, each by more than any stated margin, and it's otherwise too close to tell if one is within that margin. Signs are counted likewise. A percentage is null where the mean size is within the margin. Agreement between methods doesn't show that they're right.", "quantities": [{"quantity": "adsorption energy, in eV", "methods_and_checks": ["Plane-wave PAW DFT, with one adsorbate in a periodic slab's cell. A learned potential proposed the poses, r²SCAN+rVV10 relaxed the best, and the other functionals took its lowest structure, which they relaxed again on metals and left as it was elsewhere, so another form may be lower in them. Each value is for the lowest structure found in which the adsorbate stays whole, counted from the clean slab and the free adsorbate, and is negative for binding. A member that reacted in every start, or in effect in its lowest structure, is missing. Reactions weren't searched for and no barrier was calculated, so a member with no remark on a lower product may be only metastable too. Members can also differ in their cell, as each one's coverage shows, and unlike surfaces in their slab's thickness and in how fully they're ended."], "members": [{"member": "Si(111), with one CH₃ on each top Si atom", "note": "0.9 per nm²; no bond to the surface; its class is unchecked against measurements; its own record has a doubt", "r²SCAN+rVV10": -0.59, "rev-vdW-DF2": -0.54, "RPBE-D3": -0.6, "HSE06-D3": -0.55}, {"member": "Si(111), with one Cl on each top Si atom", "note": "0.9 per nm²; no bond to the surface; its class is unchecked against measurements", "r²SCAN+rVV10": -0.37, "rev-vdW-DF2": -0.33, "RPBE-D3": -0.35, "HSE06-D3": -0.49, "ωB97M-V": -0.42}, {"member": "Si(111), with one H on each top Si atom", "note": "0.9 per nm²; W bonded to the surface's H at 2.15 Å; its class is unchecked against measurements", "r²SCAN+rVV10": -0.39, "rev-vdW-DF2": -0.41, "RPBE-D3": -0.47, "HSE06-D3": -0.69, "ωB97M-V": -0.45}], "agreement": {"margin": 0.05, "all methods": {"on_each_member's_sign": {"agree": 3, "disagree": 0}, "on_each_pair's_order": {"agree": 1, "disagree": 1, "too_close_to_tell": 1}}, "rev-vdW-DF2 against r²SCAN+rVV10": {"on_each_member's_sign": {"agree": 3, "disagree": 0}, "on_each_pair's_order": {"agree": 2, "disagree": 0, "too_close_to_tell": 1}, "mean_difference": 0.0233, "mean_absolute_difference_as_percent_of_the_mean_size": 8.1, "mean_absolute_difference_in_changes_between_members_as_percent_of_their_mean_size": 31.8}, "RPBE-D3 against r²SCAN+rVV10": {"on_each_member's_sign": {"agree": 3, "disagree": 0}, "on_each_pair's_order": {"agree": 2, "disagree": 0, "too_close_to_tell": 1}, "mean_difference": -0.0233, "mean_absolute_difference_as_percent_of_the_mean_size": 8.1, "mean_absolute_difference_in_changes_between_members_as_percent_of_their_mean_size": 45.5}, "HSE06-D3 against r²SCAN+rVV10": {"on_each_member's_sign": {"agree": 3, "disagree": 0}, "on_each_pair's_order": {"agree": 1, "disagree": 1, "too_close_to_tell": 1}, "mean_difference": -0.127, "mean_absolute_difference_as_percent_of_the_mean_size": 34.1, "mean_absolute_difference_in_changes_between_members_as_percent_of_their_mean_size": 154.5}, "ωB97M-V against r²SCAN+rVV10": {"on_each_member's_sign": {"agree": 2, "disagree": 0}, "on_each_pair's_order": {"agree": 0, "disagree": 0, "too_close_to_tell": 1}, "mean_difference": -0.055, "mean_absolute_difference_as_percent_of_the_mean_size": 14.5, "mean_absolute_difference_in_changes_between_members_as_percent_of_their_mean_size": null}}}]}